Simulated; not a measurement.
{"material": "Pm-3m YPt₃(100) on R-3m RbSmSe₂(10-11)", "family": "metals on semiconductors and insulators", "design": {"substrate": "RbSmSe2", "film": "YPt3", "fit": 1}, "method": "One abrupt interface between two stoichiometric slabs in vacuum, at 0 K, with the film strained to the substrate. Indices are on the axes of each space group's standard setting. Each crystal was relaxed beforehand in r²SCAN+rVV10 in VASP. The learned potential PET-MAD ranked its faces and endings, and with D3 chose the arrangement, and but for magnetic metals and some other magnets set the film's thinning and inner displacements and each slab's far face, which DFT holds as they are. r²SCAN+rVV10 in our DFT code (PAW, 480 eV, dipole correction) relaxed up to 6 Å on each side of the interface, and the same atoms of each slab alone, for up to three pairs of endings. The values are those of the pair with the highest work of separation less the cost of its two cuts, which is the potential's less what the bare slabs gain in DFT. Band edges are those of the unstrained bulk crystals in HSE06, plus any spin–orbit shift from r²SCAN in VASP, lined up by the atoms' potentials in each slab's middle, and followed to the interface along any field there.", "check_against_measurements": {"summary": "The barriers were compared with published measurements on 249 pairs, whatever face was measured and with a pair's two barriers related by its measured gap, and were 0.45 eV off for electrons and 0.53 for holes (root mean square), with the largest misses on wide gaps. Their differences between two substrates under one metal beat predicting none, though for electrons only narrowly without the gaps of over 5 eV, but those between two metals on one substrate didn't: they were 0.44 eV off against 0.38, though 70% of those measured at 0.2 eV or more had the right sign. The works were compared with those of 62 pairs, mostly from liquid drops on ceramics or glass and then raised by 28% (the median by which the solid metals' calculated surface energies exceed their liquids' measured surface tensions), and were 0.76 J/m² too high on average, most of all on nitrides, SiC and diamond, and their differences were worse than predicting none (1.04 against 0.54 J/m²). The dipole is unchecked. Where two metals' barriers were calculated to differ by 0.65 eV or more, the measured difference was typically a third of that, so a ranking of metals is the calculation's, and may not hold in real contacts. The 25 electron barriers that were calculated at 0.6 eV or less, with 1.5 eV or more for holes, were 0.5 eV too low on average. About a fifth of the library was added after this comparison: most of its magnets, ordered alloys and semimetals, every crystal of over 24 atoms, and those with Pr, Nd or a noble gas. Eleven electron barriers with those metals, seven of them Cr's, were then 0.77 eV off, or 0.43 without Cr on BN, which was 2.2 eV too low. Three more were stopped unfinished.", "properties": {"electron barrier": {"bar": "missed, with an error in a change of substrate of 0.63 eV, against a bar of 0.40 and 1.31 for predicting no change", "least_change_taken_as_resolved": "0.65 eV"}, "hole barrier": {"bar": "missed, with an error in a change of substrate of 0.80 eV, against a bar of 0.40 and 1.71 for predicting no change", "least_change_taken_as_resolved": "0.8 eV"}}, "failed": {"a barrier's change between two metals on one substrate": "an error of 0.44 eV, against a bar of 0.40 and 0.38 for predicting no change", "work of separation": "an error in a change of 1.04 J/m², against a bar of 0.45 and 0.54 for predicting no change"}}, "known_limit": "Against measurements of liquid metals on crystals with a gap, this method's works of separation did worse than predicting no change. They are those of ideal, clean faces, and can be many times the measured ones, above all on diamond, SiC and nitrides. Where our DFT code holds a lanthanide's 4f shell in the core, it uses pslibrary's PAW files with an added f projector. That projector was set by agreement with VASP, so a repeat in VASP isn't wholly independent.", "warnings": ["The 4f electrons of Sm are held in the core, as for a trivalent atom, by pslibrary's PAW files with an added f projector that was set by agreement with VASP.", "Nothing tests how far the two crystals would react in time, or whether this interface could be grown. Other faces, endings or oxygen contents can give very different values."], "caution": "Some of these results are doubtful; see the notes after them.", "substrate": {"formula": "RbSmSe2", "space_group": "R-3m", "lattice_lengths_A": [4.289, 4.289, 23.726], "face": "(10-11)", "cells_in_the_ending": 2, "outer_planes_before_relaxing": "Rb, Se₂ at 0.9 Å, Sm₂ at 1.8 Å, Se₂ at 2.8 Å", "on_the_relaxed_bare_face": "each element's outermost atom lies at a depth of 0.0 Å for Rb, 0.9 Å for Se and 2.1 Å for Sm", "hse06_gap_eV": 2.51, "r2scan_rvv10_gap_without_spin_orbit_coupling_eV": 2.19, "spin_orbit_coupling_included": true, "bare_ionisation_energy_eV": 4.6, "bare_electron_affinity_eV": 2.09}, "film": {"formula": "YPt3", "space_group": "Pm-3m", "lattice_lengths_A": [4.088, 4.088, 4.088], "face": "(100)", "cells_in_the_ending": 1, "outer_planes_before_relaxing": "Pt₂, YPt at 2.0 Å", "on_the_relaxed_bare_face": "each element's outermost atom lies at a depth of 0.0 Å for Pt and 1.9 Å for Y", "note": "The lattice lengths are the unstrained crystal's, and the bare levels the strained film's.", "bare_work_function_eV": 5.16}, "fit": "8 cells of YPt₃(100) on 4 of RbSmSe₂(10-11), with [001] along [01-1-1], in 137.3 Å² and 176 atoms; the film is strained by +2.3% and +0.4% in the plane and −1.3% along its normal", "values": {"electron_barrier_eV": 1.15, "hole_barrier_eV": 1.36, "work_of_separation_J_per_m2": 1.35, "shortest_distance_across_A": 2.42, "interface_dipole_eV": 1.91}, "standard_errors": {}, "definitions": {"electron_barrier_eV": "The substrate's conduction edge less the Fermi level.", "hole_barrier_eV": "The Fermi level less the substrate's valence edge.", "work_of_separation_J_per_m2": "The energy to part the interface into two relaxed slabs, with the film still strained.", "shortest_distance_across_A": "The shortest distance between an atom of the substrate and one of the film.", "interface_dipole_eV": "How far joining raises the film's levels against the substrate's, from where a common vacuum level puts them."}, "search": ["the learned potential PET-MAD, with D3's dispersion, relaxed 32 placings of 2 pairs of endings, and has a work of separation of 1.41 J/m² for this one", "RbSmSe₂(10-11) is made neutral by a partly filled outer plane, and ends, before relaxing and in 2 cells of its face, in Rb, Se₂ at 0.9 Å, Sm₂ at 1.8 Å, Se₂ at 2.8 Å", "YPt₃ ends, before relaxing and in one cell of its face, in Pt₂, YPt at 2.0 Å", "the potential has no spin, and was given Y in place of Sm"], "other_endings": ["in the same DFT with YPt₃ ending in YPt, Pt₂ at 2.0 Å, which ranks 0.49 J/m² behind: electron barrier 0.72 eV, hole barrier 1.79 eV, dipole +1.13 eV and work of separation 0.92 J/m², with a bare work function of 3.95 eV for YPt₃ and Pt–Se nearest across (its joined cell's furthest atom, of Rb, moved 1.90 Å; less sure, for a rearranged joined cell and the start of a reaction or of mixing)"], "bonding": "shortest distance across 2.42 Å (Pt–Se, the film's atom first); contacts within 1.17 times their covalent radii and 0.7 Å of both atoms' shortest: Pt–Se 10.9 per nm² at 2.42–2.76 Å, Pt–Sm 8.7 per nm² at 2.80–3.13 Å, Pt–Rb 2.9 per nm² at 3.09–3.26 Å", "structure": {"cell_A": [[-2.144, 8.005, 0.0], [-15.011, -8.005, 0.0], [0.0, 0.0, 43.2]], "symbols": "Rb Se Se Sm Sm Se Se Rb Rb Se Se Sm Sm Se Se Rb Rb Se Se Sm Sm Se Se Rb Rb Se Se Sm Sm Se Se Rb Rb Se Se Sm Sm Se Se Rb Rb Se Se Sm Sm Se Se Rb Rb Se Se Sm Sm Se Se Rb Rb Se Se Sm Sm Se Se Rb Rb Se Se Sm Sm Se Se Rb Rb Se Se Sm Sm Se Se Rb Y Pt Pt Pt Y Pt Pt Pt Y Pt Pt Pt Y Pt Pt Pt Y Pt Pt Pt Y Pt Pt Pt Y Pt Pt Pt Y Pt Pt Pt Y Pt Pt Pt Y Pt Pt Pt Y Pt Pt Pt Y Pt Pt Pt Y Pt Pt Pt Y Pt Pt Pt Y Pt Pt Pt Y Pt Pt Pt Y Pt Pt Pt Y Pt Pt Pt Y Pt Pt Pt Y Pt Pt Pt Y Pt Pt Pt Y Pt Pt Pt Y Pt Pt Pt Y Pt Pt Pt", "substrate_atoms": 80, "positions_from_the_learned_potential_A": [[-4.32, 5.47, 6.99], [-2.17, 7.81, 7.97], [-4.26, -0.14, 7.95], [-6.45, 1.18, 9.08], [-2.13, 1.24, 9.13], [-4.31, 3.11, 9.83], [-8.56, 3.05, 9.88], [-2.09, 5.62, 10.61], [-6.49, 5.64, 10.6], [-6.43, 0.22, 11.67], [-2.15, 0.21, 11.68], [-4.29, 1.99, 12.52], [-8.58, 1.99, 12.52], [-2.14, 3.76, 13.5], [-6.43, 3.76, 13.5], [-6.43, -1.72, 14.36], [-4.29, 6.28, 14.36], [-4.29, 0.8, 15.22], [-8.58, 0.8, 15.22], [-2.14, 2.57, 16.19], [-6.43, 2.57, 16.19], [-8.58, 4.33, 17.17], [-4.29, 4.33, 17.17], [-4.29, -1.15, 18.03], [-2.14, 6.86, 18.03], [-2.14, 1.38, 18.89], [-6.43, 1.38, 18.89], [-8.57, 3.07, 19.87], [-4.31, 3.2, 19.78], [-6.5, 4.86, 20.91], [-2.15, 4.87, 20.79], [-2.19, -0.57, 21.64], [-6.76, -0.91, 21.11], [-8.3, 1.74, 22.39], [-4.21, 2.24, 22.34], [-6.4, 3.52, 23.64], [-2.13, 3.71, 23.49], [-4.69, 5.94, 24.55], [-6.76, -2.83, 24.55], [-5.19, -0.25, 23.7], [-10.75, -2.53, 6.99], [-8.61, -0.2, 7.97], [-12.84, -0.14, 7.95], [-12.88, -6.83, 9.08], [-10.71, 1.24, 9.13], [-10.74, -4.89, 9.83], [-15.0, -4.95, 9.88], [-8.52, -2.39, 10.61], [-12.92, -2.37, 10.6], [-15.0, 0.22, 11.67], [-10.73, 0.21, 11.68], [-12.87, 1.99, 12.52], [-15.01, -6.01, 12.52], [-8.58, -4.25, 13.5], [-12.87, -4.25, 13.5], [-15.01, -1.72, 14.36], [-10.72, -1.72, 14.36], [-12.87, 0.8, 15.22], [-15.01, -7.2, 15.22], [-10.72, 2.57, 16.19], [-12.87, -5.44, 16.19], [-15.01, -3.67, 17.17], [-10.72, -3.67, 17.17], [-12.87, -1.15, 18.03], [-8.58, -1.15, 18.03], [-10.72, 1.38, 18.89], [-12.87, -6.63, 18.89], [-15.03, -4.88, 19.81], [-10.7, -4.96, 19.82], [-12.85, -3.38, 20.98], [-8.6, -3.5, 21.04], [-10.3, -0.81, 21.89], [-15.35, -0.6, 21.48], [-15.23, -6.13, 22.38], [-12.8, 1.56, 22.27], [-12.88, -5.17, 23.44], [-10.57, 2.81, 23.72], [-10.64, -3.31, 24.49], [-15.78, -1.48, 24.91], [-13.01, -1.39, 23.5], [-9.31, -1.23, 36.21], [-11.86, 0.28, 35.92], [-9.85, 0.78, 34.08], [-11.32, -1.72, 34.08], [-9.31, -1.23, 32.04], [-11.86, 0.28, 32.02], [-9.86, 0.77, 30.05], [-11.38, -1.71, 30.0], [-9.31, -1.19, 28.06], [-11.94, 0.25, 27.99], [-9.87, 0.83, 25.91], [-11.3, -1.51, 26.07], [-10.39, 2.78, 36.21], [-10.79, -3.73, 35.92], [-8.78, -3.23, 34.08], [-12.4, 2.28, 34.08], [-10.39, 2.78, 32.04], [-10.79, -3.73, 32.02], [-8.75, -3.23, 30.04], [-12.39, 2.27, 30.05], [-10.37, 2.71, 28.03], [-10.7, -3.7, 28.08], [-8.71, -3.27, 26.11], [-12.3, 2.13, 25.99], [-13.34, -2.23, 36.21], [-15.88, -0.72, 35.92], [-13.87, -0.22, 34.08], [-15.35, -2.73, 34.08], [-13.34, -2.23, 32.04], [-15.88, -0.73, 32.02], [-13.91, -0.25, 30.01], [-15.36, -2.71, 29.98], [-13.45, -2.19, 27.87], [-15.98, -0.66, 28.04], [-14.05, 0.03, 26.0], [-15.0, -3.74, 25.42], [-12.26, -6.23, 36.21], [-14.81, -4.73, 35.92], [-12.8, -4.23, 34.08], [-14.27, -6.73, 34.08], [-12.26, -6.23, 32.04], [-14.81, -4.73, 32.02], [-12.79, -4.17, 30.02], [-14.27, -6.71, 30.09], [-12.27, -6.18, 28.08], [-14.77, -4.7, 28.08], [-12.46, -4.2, 25.98], [-14.25, -6.38, 25.94], [-2.35, 4.78, 36.21], [-4.89, 6.28, 35.92], [-2.88, 6.78, 34.08], [-4.36, 4.28, 34.08], [-2.34, 4.78, 32.04], [-4.89, 6.28, 32.02], [-2.88, 6.74, 30.01], [-4.31, 4.27, 29.98], [-2.29, 4.76, 27.84], [-4.89, 6.25, 28.04], [-2.9, 6.94, 26.03], [-4.24, 3.86, 25.75], [-1.27, 0.78, 36.21], [-3.82, 2.28, 35.92], [-1.81, 2.78, 34.08], [-3.28, 0.28, 34.08], [-1.27, 0.77, 32.04], [-3.82, 2.28, 32.02], [-1.82, 2.82, 30.03], [-3.3, 0.27, 30.06], [-1.27, 0.8, 28.12], [-3.83, 2.24, 28.0], [-1.88, 2.54, 26.0], [-3.29, 0.24, 26.18], [-6.37, 3.78, 36.21], [-6.77, -2.72, 35.92], [-4.76, -2.23, 34.08], [-8.38, 3.28, 34.08], [-6.37, 3.78, 32.04], [-6.77, -2.73, 32.02], [-4.75, -2.26, 30.03], [-8.35, 3.25, 30.02], [-6.33, 3.73, 28.02], [-6.75, -2.77, 28.03], [-4.66, -2.37, 26.03], [-8.29, 3.08, 25.88], [-5.29, -0.22, 36.21], [-7.84, 1.28, 35.92], [-5.83, 1.78, 34.08], [-7.3, -0.72, 34.08], [-5.29, -0.23, 32.04], [-7.84, 1.28, 32.02], [-5.82, 1.76, 30.04], [-7.31, -0.73, 30.06], [-5.33, -0.28, 28.04], [-7.85, 1.26, 27.98], [-5.88, 1.71, 26.04], [-7.42, -0.66, 26.04]], "relaxed_positions_A": [[-4.32, 5.47, 6.99], [-2.17, 7.81, 7.97], [-4.26, -0.14, 7.95], [-6.45, 1.18, 9.08], [-2.13, 1.24, 9.13], [-4.31, 3.11, 9.83], [-8.56, 3.05, 9.88], [-2.09, 5.62, 10.61], [-6.49, 5.64, 10.6], [-6.43, 0.22, 11.67], [-2.15, 0.21, 11.68], [-4.29, 1.99, 12.52], [-8.58, 1.99, 12.52], [-2.14, 3.76, 13.5], [-6.43, 3.76, 13.5], [-6.43, -1.72, 14.36], [-4.29, 6.28, 14.36], [-4.29, 0.8, 15.22], [-8.58, 0.8, 15.22], [-2.14, 2.57, 16.19], [-6.43, 2.57, 16.19], [-8.58, 4.33, 17.17], [-4.29, 4.33, 17.17], [-4.29, -1.15, 18.03], [-2.14, 6.86, 18.03], [-2.14, 1.38, 18.89], [-6.43, 1.38, 18.89], [-8.59, 3.07, 19.95], [-4.31, 3.19, 19.86], [-6.49, 4.87, 21.04], [-2.16, 4.9, 20.92], [-2.21, -0.52, 21.76], [-6.72, -0.9, 21.09], [-8.32, 1.67, 22.52], [-4.26, 2.19, 22.51], [-6.51, 3.58, 23.89], [-2.11, 3.63, 23.58], [-5.03, 6.28, 24.81], [-6.98, -2.78, 24.77], [-5.66, -0.1, 23.91], [-10.75, -2.53, 6.99], [-8.61, -0.2, 7.97], [-12.84, -0.14, 7.95], [-12.88, -6.83, 9.08], [-10.71, 1.24, 9.13], [-10.74, -4.89, 9.83], [-15.0, -4.95, 9.88], [-8.52, -2.39, 10.61], [-12.92, -2.37, 10.6], [-15.0, 0.22, 11.67], [-10.73, 0.21, 11.68], [-12.87, 1.99, 12.52], [-15.01, -6.01, 12.52], [-8.58, -4.25, 13.5], [-12.87, -4.25, 13.5], [-15.01, -1.72, 14.36], [-10.72, -1.72, 14.36], [-12.87, 0.8, 15.22], [-15.01, -7.2, 15.22], [-10.72, 2.57, 16.19], [-12.87, -5.44, 16.19], [-15.01, -3.67, 17.17], [-10.72, -3.67, 17.17], [-12.87, -1.15, 18.03], [-8.58, -1.15, 18.03], [-10.72, 1.38, 18.89], [-12.87, -6.63, 18.89], [-14.97, -4.83, 19.86], [-10.74, -4.92, 19.92], [-12.83, -3.13, 20.73], [-8.6, -3.51, 21.25], [-10.44, -0.82, 21.69], [-15.27, -0.6, 21.38], [-15.09, -6.09, 22.52], [-12.78, 1.39, 22.35], [-12.74, -5.9, 24.17], [-10.63, 2.69, 23.95], [-10.88, -3.56, 24.8], [-15.97, -1.39, 25.14], [-13.16, -1.74, 23.62], [-9.53, -1.14, 36.46], [-12.07, 0.37, 36.17], [-10.06, 0.87, 34.32], [-11.54, -1.64, 34.32], [-9.53, -1.14, 32.29], [-12.07, 0.36, 32.27], [-10.07, 0.85, 30.3], [-11.58, -1.61, 30.25], [-9.52, -1.12, 28.31], [-12.12, 0.35, 28.21], [-10.07, 0.86, 26.23], [-11.49, -1.55, 26.35], [-10.6, 2.87, 36.46], [-11.0, -3.64, 36.17], [-8.99, -3.14, 34.32], [-12.61, 2.37, 34.32], [-10.6, 2.86, 32.29], [-11.0, -3.64, 32.27], [-8.97, -3.15, 30.29], [-12.6, 2.35, 30.27], [-10.57, 2.8, 28.28], [-10.93, -3.63, 28.35], [-8.93, -3.2, 26.35], [-12.56, 2.27, 26.25], [-13.55, -2.14, 36.46], [-16.1, -0.63, 36.17], [-14.08, -0.14, 34.32], [-15.56, -2.64, 34.32], [-13.55, -2.14, 32.29], [-16.09, -0.64, 32.27], [-14.11, -0.15, 30.25], [-15.57, -2.62, 30.24], [-13.63, -2.07, 28.18], [-16.19, -0.57, 28.28], [-14.22, 0.04, 26.18], [-15.33, -3.62, 25.82], [-12.48, -6.14, 36.46], [-15.02, -4.64, 36.17], [-13.01, -4.14, 34.32], [-14.49, -6.64, 34.32], [-12.47, -6.14, 32.29], [-15.02, -4.64, 32.27], [-13.0, -4.08, 30.27], [-14.49, -6.62, 30.33], [-12.49, -6.14, 28.31], [-14.95, -4.61, 28.35], [-12.82, -4.11, 26.35], [-14.68, -6.38, 26.28], [-2.56, 4.87, 36.46], [-5.1, 6.37, 36.17], [-3.09, 6.87, 34.32], [-4.57, 4.37, 34.32], [-2.56, 4.87, 32.29], [-5.1, 6.37, 32.27], [-3.09, 6.83, 30.24], [-4.53, 4.35, 30.23], [-2.49, 4.84, 28.11], [-5.09, 6.33, 28.3], [-3.1, 7.0, 26.27], [-4.54, 4.2, 26.14], [-1.49, 0.86, 36.46], [-4.03, 2.37, 36.17], [-2.02, 2.87, 34.32], [-3.5, 0.37, 34.32], [-1.48, 0.86, 32.29], [-4.03, 2.37, 32.27], [-2.03, 2.91, 30.26], [-3.51, 0.36, 30.29], [-1.53, 0.89, 28.35], [-4.06, 2.36, 28.25], [-2.23, 2.64, 26.2], [-3.54, 0.32, 26.36], [-6.58, 3.87, 36.46], [-6.98, -2.64, 36.17], [-4.97, -2.14, 34.32], [-8.59, 3.37, 34.32], [-6.58, 3.86, 32.29], [-6.98, -2.64, 32.27], [-4.96, -2.16, 30.27], [-8.57, 3.34, 30.27], [-6.56, 3.83, 28.27], [-6.97, -2.67, 28.31], [-4.94, -2.25, 26.28], [-8.51, 3.19, 26.19], [-5.51, -0.14, 36.46], [-8.05, 1.37, 36.17], [-6.04, 1.87, 34.32], [-7.52, -0.63, 34.32], [-5.51, -0.14, 32.29], [-8.05, 1.36, 32.27], [-6.03, 1.85, 30.29], [-7.52, -0.64, 30.29], [-5.53, -0.18, 28.28], [-8.05, 1.35, 28.25], [-6.05, 1.85, 26.29], [-7.6, -0.61, 26.35]], "largest_force_eV_per_A": 0.032}, "notes_on_the_results": {"warnings": ["RbSmSe₂'s bare levels, and so the dipole, are those of its partly filled plane, and may be far from a real surface's. So may the line-up, where the crystals hardly bond.", "The joined cell has rearranged, moving an atom of Rb in RbSmSe₂ by 2.5 Å, and another search could end elsewhere.", "The crystals have begun to react or mix, and the values include that. These atoms have lost at least half of their shortest bonds to their own crystal, and are bonded to the other: 1 Se of RbSmSe₂ (from Sm to Pt).", "Alone, the slab of YPt₃ has rearranged, moving an atom of Pt by 3.1 Å. Its bare levels are that slab's, and the work is measured against it."]}, "run_times": ["structure search with the learned potential PET-MAD and D3 (176 atoms): 492 s on 16 vCPUs (AMD EPYC).", "r²SCAN+rVV10 potentials and edges of a bulk crystal in our DFT code (4 atoms): 5 s on 16 vCPUs (AMD EPYC).", "HSE06 band edges of a bulk crystal in our DFT code (4 atoms): 21 s on 16 vCPUs (AMD EPYC).", "r²SCAN+rVV10 relaxation of a slab in our DFT code, 6 runs (80 to 176 atoms): 81 to 3,603 s each on 16 vCPUs (AMD EPYC, Intel Xeon).", "r²SCAN+rVV10 single point of a slab in our DFT code, 5 runs (80 to 176 atoms): 57 to 684 s each on 16 vCPUs (AMD EPYC, Intel Xeon)."]}